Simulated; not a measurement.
{"formula": "BaWO3(SeO3)", "space_group": "P2_1/c", "property": "Bader charges", "method": {"name": "r²SCAN, with Bader's analysis of the density", "program": "our DFT code", "known_error": "In our tests on over 100 crystals, our DFT code's and VASP's mean charges of an element differed by 0.01 e in the median, and by about 0.3 e at most, in perchlorates, where our DFT code's match a calculation with all the electrons."}, "notes": ["Sites are numbered by element in the order of the structure's list, and are given only where an element's atoms differ by 0.05 e or more.", "A Bader charge is not an oxidation state: in a salt it's usually smaller, and in an alloy it also counts how the atoms share the space.", "Our own script averages the atoms' charges, and gives any maximum of the density on a bond between two like atoms of a non-metal or metalloid to those atoms.", "The values leave out spin–orbit coupling.", "The remaining notes are on the crystal's structure and ground state.", "In a wide-gap oxide of Ti, V, Nb, Ta, Mo or W, the gap in r²SCAN is typically 0 to 15% below the measured edge of absorption, by our tests."], "structure": {"cell": {"a": 6.302, "b": 10.174, "c": 8.399, "beta": 94.8}, "sites": [["Ba", "4e", 0.2462, 0.1908, 0.0115], ["W", "4e", 0.2671, 0.5806, 0.2309], ["Se", "4e", 0.2096, 0.601, 0.8228], ["O", "4e", 0.0615, 0.0207, 0.2285], ["O", "4e", 0.0851, 0.7375, 0.7388], ["O", "4e", 0.1077, 0.6138, 0.0034], ["O", "4e", 0.3089, 0.089, 0.6976], ["O", "4e", 0.3137, 0.5889, 0.4423], ["O", "4e", 0.4939, 0.153, 0.3251]], "relaxed_in": "r²SCAN", "starting_structure": "a guess, made by putting other elements into another crystal's structure, and relaxing or resizing it with learned potentials"}, "values": {"mean_charges_e": {"Ba": 1.71, "W": 3.02, "Se": 2.11, "O": -1.14}, "charges_of_unlike_sites_e": {"O1": -1.19, "O2": -1.18, "O3": -1.17, "O4": -1.1, "O5": -1.1, "O6": -1.11}, "mean_basin_volumes_Å3": {"Ba": 24.2, "W": 9.3, "Se": 14.6, "O": 14.3}}, "ground_state": {"method": "r²SCAN", "program": "our DFT code", "energy_above_hull_meV_per_atom": 0, "magnetic_order": "none"}, "run_times": {"this_property": ["Our DFT code, r²SCAN single point with Bader charges (36 atoms, 72 k-points): 29 s on 16 vCPUs (AMD EPYC)."]}}